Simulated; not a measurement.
{"series": "Adsorption of NHx on fluorinated hexagonal La₂O₃(0001), with 15.0 F per nm²", "what_changes": "the number of H", "about": "These values are gathered from the members' own records, and the series may have further members that aren't given here. A pair of members is compared in the methods that have both. The methods disagree on it if two put it in opposite orders, each by more than any stated margin, and it's otherwise too close to tell if one is within that margin. Signs are counted likewise. A percentage is null where the mean size is within the margin. Agreement between methods doesn't show that they're right.", "quantities": [{"quantity": "adsorption energy, in eV", "methods_and_checks": ["Plane-wave PAW DFT, with one adsorbate in a periodic slab's cell. A learned potential proposed the poses, r²SCAN+rVV10 relaxed the best, and the other functionals took its lowest structure, which they relaxed again on metals and left as it was elsewhere, so another form may be lower in them. Each value is for the lowest structure found in which the adsorbate stays whole, counted from the clean slab and the free adsorbate, and is negative for binding. A member that reacted in every start, or in effect in its lowest structure, is missing. Reactions weren't searched for and no barrier was calculated, so a member with no remark on a lower product may be only metastable too. Members can also differ in their cell, as each one's coverage shows, and unlike surfaces in their slab's thickness and in how fully they're ended."], "members": [{"member": "N", "note": "0.8 per nm²; N bonded to the surface's La at 2.50 Å, with 2 La–O and 1 La–F bonds of the slab opened, reaching below the outermost atoms; counted from a metastable form of the clean slab; its class is unchecked against measurements", "r²SCAN+rVV10": -1.98, "rev-vdW-DF2": -2.29, "RPBE-D3": -1.94, "HSE06-D3": -1.98, "ωB97M-V": -1.86}, {"member": "NH2", "note": "0.8 per nm²; N bonded to the surface's La at 2.68 Å; counted from a metastable form of the clean slab; its class is unchecked against measurements", "r²SCAN+rVV10": -0.75, "rev-vdW-DF2": -0.68, "RPBE-D3": -0.59, "HSE06-D3": -0.72, "ωB97M-V": -0.75}, {"member": "NH3", "note": "0.8 per nm²; N bonded to the surface's La at 2.67 Å; counted from a metastable form of the clean slab; its class is unchecked against measurements", "r²SCAN+rVV10": -0.93, "rev-vdW-DF2": -0.85, "RPBE-D3": -0.79, "HSE06-D3": -0.92, "ωB97M-V": -0.93}], "agreement": {"margin": 0.05, "all methods": {"on_each_member's_sign": {"agree": 3, "disagree": 0}, "on_each_pair's_order": {"agree": 3, "disagree": 0}}, "rev-vdW-DF2 against r²SCAN+rVV10": {"on_each_member's_sign": {"agree": 3, "disagree": 0}, "on_each_pair's_order": {"agree": 3, "disagree": 0}, "mean_difference": -0.0533, "mean_absolute_difference_as_percent_of_the_mean_size": 12.6, "mean_absolute_difference_in_changes_between_members_as_percent_of_their_mean_size": 31.7}, "RPBE-D3 against r²SCAN+rVV10": {"on_each_member's_sign": {"agree": 3, "disagree": 0}, "on_each_pair's_order": {"agree": 3, "disagree": 0}, "mean_difference": 0.113, "mean_absolute_difference_as_percent_of_the_mean_size": 9.3, "mean_absolute_difference_in_changes_between_members_as_percent_of_their_mean_size": 9.8}, "HSE06-D3 against r²SCAN+rVV10": {"on_each_member's_sign": {"agree": 3, "disagree": 0}, "on_each_pair's_order": {"agree": 3, "disagree": 0}, "mean_difference": 0.0133, "mean_absolute_difference_as_percent_of_the_mean_size": 1.1, "mean_absolute_difference_in_changes_between_members_as_percent_of_their_mean_size": 2.4}, "ωB97M-V against r²SCAN+rVV10": {"on_each_member's_sign": {"agree": 3, "disagree": 0}, "on_each_pair's_order": {"agree": 3, "disagree": 0}, "mean_difference": 0.04, "mean_absolute_difference_as_percent_of_the_mean_size": 3.3, "mean_absolute_difference_in_changes_between_members_as_percent_of_their_mean_size": 9.8}}}]}